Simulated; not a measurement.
{"material": "R-3c Ti₂O₃(01-12) on Pca2₁ HfO₂(210)", "family": "metals on semiconductors and insulators", "design": {"substrate": "HfO2 Pca2_1", "film": "Ti2O3", "fit": 1}, "method": "One abrupt interface between two stoichiometric slabs in vacuum, at 0 K, with the film strained to the substrate. Indices are on the axes of each space group's standard setting. Each crystal was relaxed beforehand in r²SCAN+rVV10 in VASP. The learned potential PET-MAD ranked its faces and endings, and with D3 chose the arrangement, and but for magnetic metals and some other magnets set the film's thinning and inner displacements and each slab's far face, which DFT holds as they are. r²SCAN+rVV10 in our DFT code (PAW, 480 eV, dipole correction) relaxed up to 6 Å on each side of the interface, and the same atoms of each slab alone, for up to three pairs of endings. The values are those of the pair with the highest work of separation less the cost of its two cuts, which is the potential's less what the bare slabs gain in DFT. Band edges are those of the unstrained bulk crystals in HSE06, plus any spin–orbit shift from r²SCAN in VASP, lined up by the atoms' potentials in each slab's middle, and followed to the interface along any field there.", "check_against_measurements": {"summary": "The barriers were compared with published measurements on 249 pairs, whatever face was measured and with a pair's two barriers related by its measured gap, and were 0.45 eV off for electrons and 0.53 for holes (root mean square), with the largest misses on wide gaps. Their differences between two substrates under one metal beat predicting none, though for electrons only narrowly without the gaps of over 5 eV, but those between two metals on one substrate didn't: they were 0.44 eV off against 0.38, though 70% of those measured at 0.2 eV or more had the right sign. The works were compared with those of 62 pairs, mostly from liquid drops on ceramics or glass and then raised by 28% (the median by which the solid metals' calculated surface energies exceed their liquids' measured surface tensions), and were 0.76 J/m² too high on average, most of all on nitrides, SiC and diamond, and their differences were worse than predicting none (1.04 against 0.54 J/m²). The dipole is unchecked. Where two metals' barriers were calculated to differ by 0.65 eV or more, the measured difference was typically a third of that, so a ranking of metals is the calculation's, and may not hold in real contacts. The 25 electron barriers that were calculated at 0.6 eV or less, with 1.5 eV or more for holes, were 0.5 eV too low on average. About a fifth of the library was added after this comparison: most of its magnets, ordered alloys and semimetals, every crystal of over 24 atoms, and those with Pr, Nd or a noble gas. Eleven electron barriers with those metals, seven of them Cr's, were then 0.77 eV off, or 0.43 without Cr on BN, which was 2.2 eV too low. Three more were stopped unfinished.", "properties": {"electron barrier": {"bar": "missed, with an error in a change of substrate of 0.63 eV, against a bar of 0.40 and 1.31 for predicting no change", "least_change_taken_as_resolved": "0.65 eV"}, "hole barrier": {"bar": "missed, with an error in a change of substrate of 0.80 eV, against a bar of 0.40 and 1.71 for predicting no change", "least_change_taken_as_resolved": "0.8 eV"}}, "failed": {"a barrier's change between two metals on one substrate": "an error of 0.44 eV, against a bar of 0.40 and 0.38 for predicting no change", "work of separation": "an error in a change of 1.04 J/m², against a bar of 0.45 and 0.54 for predicting no change"}}, "known_limit": "Against measurements of liquid metals on crystals with a gap, this method's works of separation did worse than predicting no change. They are those of ideal, clean faces, and can be many times the measured ones, above all on diamond, SiC and nitrides.", "warnings": ["Nothing tests how far the two crystals would react in time, or whether this interface could be grown. Other faces, endings or oxygen contents can give very different values."], "substrate": {"formula": "HfO2", "space_group": "Pca2_1", "lattice_lengths_A": [5.223, 5.015, 5.037], "face": "(210)", "cells_in_the_ending": 1, "outer_planes_before_relaxing": "HfO, HfO at 0.3 Å, O₃ at 0.7 Å, O₂ at 1.1 Å", "on_the_relaxed_bare_face": "each element's outermost atom lies at a depth of 0.0 Å for O and 0.7 Å for Hf", "hse06_gap_eV": 6.04, "r2scan_rvv10_gap_without_spin_orbit_coupling_eV": 4.95, "spin_orbit_coupling_included": true, "bare_ionisation_energy_eV": 7.77, "bare_electron_affinity_eV": 1.73}, "film": {"formula": "Ti2O3", "space_group": "R-3c", "lattice_lengths_A": [5.09, 5.09, 13.769], "face": "(01-12)", "cells_in_the_ending": 1, "outer_planes_before_relaxing": "O₂, Ti₂ at 0.5 Å, O₂ at 1.2 Å, Ti₂ at 1.9 Å", "on_the_relaxed_bare_face": "each element's outermost atom lies at a depth of 0.0 Å for O and 0.5 Å for Ti", "note": "The lattice lengths are the unstrained crystal's, and the bare levels the strained film's.", "bare_work_function_eV": 3.01}, "fit": "2 cells of Ti₂O₃(01-12) on 1 of HfO₂(210), with [2-1-10] along [001], in 57.0 Å² and 176 atoms; the film is strained by +3.8% and −1.0% in the plane and −1.3% along its normal", "values": {"electron_barrier_eV": 1.74, "hole_barrier_eV": 4.3, "work_of_separation_J_per_m2": 2.06, "shortest_distance_across_A": 1.96, "interface_dipole_eV": -0.45}, "standard_errors": {}, "definitions": {"electron_barrier_eV": "The substrate's conduction edge less the Fermi level.", "hole_barrier_eV": "The Fermi level less the substrate's valence edge.", "work_of_separation_J_per_m2": "The energy to part the interface into two relaxed slabs, with the film still strained.", "shortest_distance_across_A": "The shortest distance between an atom of the substrate and one of the film.", "interface_dipole_eV": "How far joining raises the film's levels against the substrate's, from where a common vacuum level puts them."}, "search": ["the learned potential PET-MAD, with D3's dispersion, relaxed 32 placings, and has a work of separation of 2.33 J/m² for this one", "HfO₂ ends, before relaxing and in one cell of its face, in HfO, HfO at 0.3 Å, O₃ at 0.7 Å, O₂ at 1.1 Å", "Ti₂O₃ ends, before relaxing and in one cell of its face, in O₂, Ti₂ at 0.5 Å, O₂ at 1.2 Å, Ti₂ at 1.9 Å"], "other_endings": [], "bonding": "shortest distance across 1.96 Å (Ti–O, the film's atom first); contacts within 1.17 times their covalent radii and 0.7 Å of both atoms' shortest: Ti–O 7.0 per nm² at 1.96–2.16 Å, O–Hf 7.0 per nm² at 2.09–2.38 Å", "structure": {"cell_A": [[5.037, 0.0, 0.0], [0.0, 11.308, 0.0], [0.0, 0.0, 46.08]], "symbols": "O Hf Hf O O O O O O Hf Hf O O Hf Hf O O O O O O Hf Hf O O Hf Hf O O O O O O Hf Hf O O Hf Hf O O O O O O Hf Hf O O Hf Hf O O O O O O Hf Hf O O Hf Hf O O O O O O Hf Hf O O Hf Hf O O O O O O Hf Hf O O Hf Hf O O O O O O Hf Hf O O O Ti Ti O O Ti Ti O O O O Ti Ti O O Ti Ti O O O O Ti Ti O O Ti Ti O O O O Ti Ti O O Ti Ti O O O O Ti Ti O O Ti Ti O O O O Ti Ti O O Ti Ti O O O O Ti Ti O O Ti Ti O O O O Ti Ti O O Ti Ti O O", "substrate_atoms": 96, "positions_from_the_learned_potential_A": [[0.89, 6.33, 6.79], [2.06, 5.0, 7.62], [0.14, 10.59, 7.46], [1.14, 0.82, 6.79], [1.35, 8.99, 7.58], [3.92, 8.88, 7.73], [0.92, 3.38, 7.76], [3.43, 3.36, 7.84], [3.42, 0.03, 8.15], [2.26, 1.74, 8.18], [0.12, 7.4, 8.3], [3.45, 6.15, 8.51], [0.9, 10.84, 9.27], [2.62, 9.5, 9.17], [4.83, 3.63, 9.46], [0.98, 5.5, 9.31], [1.15, 2.04, 9.88], [3.68, 1.97, 10.08], [1.32, 8.01, 10.01], [3.85, 7.97, 10.19], [3.19, 4.41, 10.5], [2.59, 6.34, 10.53], [4.98, 0.49, 10.85], [3.27, 10.61, 10.81], [0.64, 3.85, 11.52], [2.44, 2.75, 11.59], [0.01, 8.21, 11.87], [0.72, 10.09, 11.88], [1.26, 6.49, 12.19], [3.78, 6.42, 12.33], [1.26, 1.2, 12.38], [3.78, 1.12, 12.52], [3.21, 8.82, 12.8], [2.52, 10.73, 12.82], [0.0, 4.92, 13.12], [3.21, 3.81, 13.13], [0.69, 8.25, 13.89], [2.52, 7.14, 13.9], [0.0, 1.33, 14.2], [0.69, 3.24, 14.23], [1.26, 10.94, 14.51], [3.78, 10.86, 14.65], [1.26, 5.64, 14.69], [3.78, 5.57, 14.83], [3.21, 1.96, 15.11], [2.52, 3.87, 15.14], [0.0, 9.37, 15.44], [3.21, 8.26, 15.45], [0.69, 1.39, 16.21], [2.52, 0.28, 16.21], [0.0, 5.78, 16.52], [0.69, 7.69, 16.54], [1.26, 4.08, 16.82], [3.78, 4.0, 16.96], [1.26, 10.09, 17.01], [3.78, 10.02, 17.15], [3.21, 6.41, 17.43], [2.52, 8.32, 17.45], [0.0, 2.51, 17.76], [3.21, 1.4, 17.76], [0.69, 5.84, 18.52], [2.52, 4.73, 18.53], [0.0, 10.23, 18.83], [0.69, 0.83, 18.86], [1.26, 8.53, 19.14], [3.78, 8.45, 19.28], [1.26, 3.23, 19.33], [3.76, 3.15, 19.54], [3.28, 10.87, 19.83], [2.51, 1.43, 19.73], [5.03, 6.91, 20.05], [3.24, 5.81, 20.15], [0.77, 10.31, 20.86], [2.5, 9.11, 20.83], [0.05, 3.35, 21.12], [0.78, 5.21, 21.07], [1.29, 1.7, 21.41], [3.82, 1.64, 21.72], [1.26, 7.64, 21.53], [3.74, 7.5, 22.12], [3.58, 4.2, 22.5], [2.36, 5.89, 22.13], [5.02, 0.05, 22.35], [3.23, 10.24, 22.4], [0.96, 3.5, 23.1], [2.57, 2.28, 23.21], [4.85, 7.77, 23.84], [0.61, 9.63, 23.53], [1.04, 6.15, 23.67], [3.88, 6.12, 24.85], [1.27, 0.82, 23.73], [3.79, 0.66, 24.39], [3.1, 8.7, 24.85], [2.38, 10.46, 24.23], [4.94, 4.4, 24.51], [3.15, 3.34, 24.87], [2.98, 10.92, 39.27], [3.86, 2.44, 39.29], [4.46, 4.17, 38.71], [2.38, 1.35, 38.72], [1.21, 2.96, 38.21], [0.58, 0.13, 38.21], [2.16, 10.24, 37.53], [4.66, 1.75, 37.54], [3.87, 3.6, 36.93], [2.95, 0.77, 36.93], [0.43, 1.72, 35.61], [1.36, 10.2, 35.61], [2.16, 0.76, 35.11], [4.67, 3.59, 35.11], [3.77, 10.92, 34.47], [3.06, 2.44, 34.47], [4.64, 1.31, 33.79], [2.19, 4.13, 33.79], [1.35, 0.35, 33.32], [0.44, 3.18, 33.32], [2.96, 4.16, 31.94], [3.87, 1.33, 31.95], [4.71, 3.2, 31.48], [2.12, 0.38, 31.48], [1.24, 2.04, 30.8], [0.55, 10.55, 30.82], [2.12, 3.72, 30.16], [4.71, 0.92, 30.1], [3.86, 2.78, 29.68], [2.96, 11.27, 29.65], [0.44, 0.9, 28.19], [1.36, 3.66, 28.35], [2.18, 11.3, 27.83], [4.64, 2.74, 27.82], [3.74, 10.21, 27.09], [3.08, 1.61, 27.1], [4.72, 0.68, 26.24], [2.18, 3.35, 26.52], [1.35, 10.77, 26.07], [0.45, 2.54, 25.92], [2.98, 5.26, 39.27], [3.86, 8.09, 39.29], [4.46, 9.82, 38.71], [2.38, 7.0, 38.72], [1.21, 8.61, 38.21], [0.58, 5.78, 38.21], [2.16, 4.58, 37.53], [4.66, 7.41, 37.54], [3.87, 9.25, 36.93], [2.95, 6.43, 36.93], [0.43, 7.37, 35.61], [1.36, 4.55, 35.61], [2.16, 6.42, 35.11], [4.67, 9.24, 35.11], [3.77, 5.26, 34.47], [3.06, 8.09, 34.47], [4.64, 6.96, 33.79], [2.19, 9.79, 33.79], [1.35, 6.0, 33.32], [0.44, 8.83, 33.32], [2.96, 9.81, 31.94], [3.87, 6.99, 31.95], [4.71, 8.86, 31.48], [2.12, 6.03, 31.48], [1.25, 7.71, 30.83], [0.55, 4.88, 30.82], [2.11, 9.39, 30.16], [4.71, 6.55, 30.17], [3.88, 8.46, 29.69], [2.94, 5.6, 29.7], [0.44, 6.63, 28.38], [1.34, 9.45, 28.33], [2.12, 5.56, 27.86], [4.6, 8.53, 27.81], [3.72, 4.49, 27.27], [3.01, 7.29, 27.38], [4.55, 6.23, 26.67], [2.2, 8.86, 26.61], [1.11, 5.07, 26.13], [0.46, 7.97, 26.06]], "relaxed_positions_A": [[0.89, 6.33, 6.79], [2.06, 5.0, 7.62], [0.14, 10.59, 7.46], [1.14, 0.82, 6.79], [1.35, 8.99, 7.58], [3.92, 8.88, 7.73], [0.92, 3.38, 7.76], [3.43, 3.36, 7.84], [3.42, 0.03, 8.15], [2.26, 1.74, 8.18], [0.12, 7.4, 8.3], [3.45, 6.15, 8.51], [0.9, 10.84, 9.27], [2.62, 9.5, 9.17], [4.83, 3.63, 9.46], [0.98, 5.5, 9.31], [1.15, 2.04, 9.88], [3.68, 1.97, 10.08], [1.32, 8.01, 10.01], [3.85, 7.97, 10.19], [3.19, 4.41, 10.5], [2.59, 6.34, 10.53], [4.98, 0.49, 10.85], [3.27, 10.61, 10.81], [0.64, 3.85, 11.52], [2.44, 2.75, 11.59], [0.01, 8.21, 11.87], [0.72, 10.09, 11.88], [1.26, 6.49, 12.19], [3.78, 6.42, 12.33], [1.26, 1.2, 12.38], [3.78, 1.12, 12.52], [3.21, 8.82, 12.8], [2.52, 10.73, 12.82], [0.0, 4.92, 13.12], [3.21, 3.81, 13.13], [0.69, 8.25, 13.89], [2.52, 7.14, 13.9], [0.0, 1.33, 14.2], [0.69, 3.24, 14.23], [1.26, 10.94, 14.51], [3.78, 10.86, 14.65], [1.26, 5.64, 14.69], [3.78, 5.57, 14.83], [3.21, 1.96, 15.11], [2.52, 3.87, 15.14], [0.0, 9.37, 15.44], [3.21, 8.26, 15.45], [0.69, 1.39, 16.21], [2.52, 0.28, 16.21], [0.0, 5.78, 16.52], [0.69, 7.69, 16.54], [1.26, 4.08, 16.82], [3.78, 4.0, 16.96], [1.26, 10.09, 17.01], [3.78, 10.02, 17.15], [3.21, 6.41, 17.43], [2.52, 8.32, 17.45], [0.0, 2.51, 17.76], [3.21, 1.4, 17.76], [0.69, 5.84, 18.52], [2.52, 4.73, 18.53], [0.0, 10.23, 18.83], [0.69, 0.83, 18.86], [1.26, 8.53, 19.14], [3.78, 8.45, 19.28], [1.26, 3.23, 19.33], [3.77, 3.14, 19.51], [3.25, 10.86, 19.77], [2.51, 1.44, 19.77], [5.02, 6.9, 20.1], [3.23, 5.81, 20.12], [0.74, 10.3, 20.84], [2.5, 9.11, 20.84], [0.03, 3.35, 21.15], [0.78, 5.2, 21.08], [1.27, 1.71, 21.39], [3.79, 1.61, 21.69], [1.3, 7.63, 21.5], [3.78, 7.47, 22.09], [3.48, 4.15, 22.4], [2.37, 5.9, 22.17], [5.0, 0.03, 22.37], [3.21, 10.24, 22.37], [0.88, 3.44, 23.12], [2.57, 2.28, 23.23], [4.83, 7.77, 23.91], [0.61, 9.61, 23.51], [1.03, 6.13, 23.67], [3.87, 6.08, 24.83], [1.29, 0.8, 23.69], [3.81, 0.63, 24.37], [3.1, 8.67, 24.82], [2.38, 10.46, 24.24], [4.96, 4.38, 24.59], [3.16, 3.33, 24.85], [3.02, 10.87, 39.33], [3.89, 2.39, 39.35], [4.5, 4.12, 38.77], [2.41, 1.3, 38.78], [1.25, 2.91, 38.27], [0.61, 0.08, 38.27], [2.2, 10.19, 37.59], [4.69, 1.71, 37.6], [3.91, 3.55, 36.99], [2.99, 0.73, 36.99], [0.47, 1.67, 35.67], [1.39, 10.15, 35.68], [2.19, 0.72, 35.18], [4.71, 3.54, 35.18], [3.8, 10.87, 34.53], [3.09, 2.39, 34.53], [4.67, 1.26, 33.85], [2.22, 4.09, 33.85], [1.39, 0.3, 33.38], [0.47, 3.13, 33.38], [2.99, 4.11, 32.01], [3.91, 1.28, 32.01], [4.74, 3.16, 31.54], [2.15, 0.33, 31.54], [1.26, 2.0, 30.85], [0.6, 10.5, 30.86], [2.19, 3.69, 30.2], [4.71, 0.88, 30.15], [3.91, 2.74, 29.71], [2.99, 11.24, 29.7], [0.47, 0.87, 28.25], [1.37, 3.66, 28.39], [2.21, 11.22, 27.85], [4.69, 2.72, 27.86], [3.78, 10.15, 27.13], [3.11, 1.61, 27.13], [4.74, 0.66, 26.31], [2.19, 3.34, 26.55], [1.39, 10.74, 26.06], [0.48, 2.51, 25.95], [3.02, 5.22, 39.33], [3.89, 8.04, 39.35], [4.5, 9.78, 38.77], [2.41, 6.96, 38.78], [1.25, 8.57, 38.27], [0.61, 5.74, 38.27], [2.2, 4.54, 37.59], [4.69, 7.36, 37.6], [3.91, 9.21, 36.99], [2.99, 6.38, 36.99], [0.47, 7.33, 35.67], [1.39, 4.5, 35.68], [2.19, 6.37, 35.18], [4.71, 9.2, 35.18], [3.8, 5.22, 34.53], [3.09, 8.04, 34.53], [4.67, 6.92, 33.85], [2.22, 9.74, 33.85], [1.39, 5.96, 33.38], [0.47, 8.78, 33.38], [2.99, 9.77, 32.01], [3.91, 6.94, 32.01], [4.74, 8.81, 31.54], [2.15, 5.98, 31.54], [1.26, 7.67, 30.88], [0.6, 4.83, 30.86], [2.18, 9.36, 30.2], [4.71, 6.52, 30.2], [3.9, 8.43, 29.73], [2.97, 5.57, 29.72], [0.48, 6.59, 28.42], [1.37, 9.39, 28.38], [2.14, 5.53, 27.89], [4.67, 8.5, 27.88], [3.76, 4.47, 27.25], [3.06, 7.27, 27.36], [4.62, 6.25, 26.67], [2.19, 8.85, 26.63], [1.15, 5.07, 26.14], [0.48, 7.94, 26.03]], "largest_force_eV_per_A": 0.056}, "run_times": ["structure search with the learned potential PET-MAD and D3 (176 atoms): 659 s on 16 vCPUs (AMD EPYC).", "r²SCAN+rVV10 potentials and edges of a bulk crystal in our DFT code (12 atoms): 10 s on 16 vCPUs (Intel Xeon).", "HSE06 band edges of a bulk crystal in our DFT code (12 atoms): 11 s on 16 vCPUs (AMD EPYC).", "r²SCAN+rVV10 relaxation of a slab in our DFT code, 3 runs (80 to 176 atoms): 337 to 1,080 s each on 16 vCPUs (Intel Xeon).", "r²SCAN+rVV10 single point of a slab in our DFT code (176 atoms): 222 s on 60 vCPUs (Intel Xeon).", "r²SCAN+rVV10 single point of a slab in our DFT code, 2 runs (80 to 96 atoms): 78 to 167 s each on 16 vCPUs (Intel Xeon)."]}